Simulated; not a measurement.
{"material": "Cmc2₁ Ag₂GeS₃(100) on P2₁/c ZrO₂(11-1)", "family": "junctions of semiconductors and insulators", "design": {"substrate": "ZrO2", "film": "Ag2GeS3", "fit": 1}, "method": "One abrupt interface between two stoichiometric slabs in vacuum, at 0 K, with the film strained to the substrate. Indices are on the axes of each space group's standard setting. Each crystal was relaxed beforehand in r²SCAN+rVV10 in VASP. The learned potential PET-MAD ranked its faces and endings, and with D3 chose the arrangement, and but for magnetic metals and some other magnets set the film's thinning and inner displacements and each slab's far face, which DFT holds as they are. r²SCAN+rVV10 in our DFT code (PAW, 480 eV, dipole correction) relaxed up to 6 Å on each side of the interface, and the same atoms of each slab alone, for up to three pairs of endings. The values are those of the pair with the highest work of separation less the cost of its two cuts, which is the potential's less what the bare slabs gain in DFT. Band edges are those of the unstrained bulk crystals in HSE06, plus any spin–orbit shift from r²SCAN in VASP, lined up by the atoms' potentials in each slab's middle, and followed to the interface along any field there.", "check_against_measurements": {"summary": "The valence offsets were compared with published measurements on 103 pairs, whatever face was measured, and the conduction offsets on 40, many of them derived from measured gaps. They were 0.91 and 0.93 eV off (root mean square). Half of the valence offsets were within 0.38 eV, but 19 missed by over 1 eV, and the worst by 3.9 eV. Sorted afterwards, those with a face that is said to be made neutral by a partly filled plane, or with a warning of a field, did no better than predicting no change, and those with a gap of over 6 eV were about 1.2 eV off. The work and the dipole are unchecked. About a fifth of the library was added after this comparison: most of its magnets, ordered alloys and semimetals, every crystal of over 24 atoms, and those with Pr, Nd or a noble gas.", "properties": {"valence offset": {"bar": "missed, with a mean error in a change of 0.92 eV, against a bar of 0.35 and 1.76 for predicting no change", "least_change_taken_as_resolved": "0.95 eV"}, "conduction offset": {"bar": "missed, with a mean error in a change of 0.70 eV, against a bar of 0.35 and 1.42 for predicting no change", "least_change_taken_as_resolved": "0.95 eV"}}}, "warnings": ["Nothing tests how far the two crystals would react in time, or whether this interface could be grown. Other faces, endings or oxygen contents can give very different values."], "substrate": {"formula": "ZrO2", "space_group": "P2_1/c", "lattice_lengths_A": [5.141, 5.22, 5.318], "face": "(11-1)", "cells_in_the_ending": 1, "outer_planes_before_relaxing": "O, O₂ at 0.5 Å, Zr₂O at 1.0 Å, Zr₂O at 1.4 Å", "on_the_relaxed_bare_face": "each element's outermost atom lies at a depth of 0.0 Å for O and 0.9 Å for Zr", "hse06_gap_eV": 5.2, "r2scan_rvv10_gap_without_spin_orbit_coupling_eV": 4.13, "spin_orbit_coupling_included": true, "bare_ionisation_energy_eV": 7.84, "bare_electron_affinity_eV": 2.64}, "film": {"formula": "Ag2GeS3", "space_group": "Cmc2_1", "lattice_lengths_A": [11.71, 6.995, 6.43], "face": "(100)", "cells_in_the_ending": 1, "outer_planes_before_relaxing": "Ag₂S₂, Ge₂S₂ at 1.8 Å", "on_the_relaxed_bare_face": "each element's outermost atom lies at a depth of 0.0 Å for S, 0.6 Å for Ag and 1.9 Å for Ge", "note": "The lattice lengths are the unstrained crystal's, and the bare levels the strained film's.", "hse06_gap_eV": 1.62, "r2scan_rvv10_gap_without_spin_orbit_coupling_eV": 0.92, "spin_orbit_coupling_included": true, "bare_ionisation_energy_eV": 6.14, "bare_electron_affinity_eV": 4.52}, "fit": "2 cells of Ag₂GeS₃(100) on 2 of ZrO₂(11-1), with [010] along [101], in 89.0 Å² and 240 atoms; the film is strained by +2.3% and −3.4% in the plane and +1.0% along its normal", "values": {"valence_offset_eV": 1.96, "conduction_offset_eV": -1.62, "work_of_separation_J_per_m2": 0.42, "shortest_distance_across_A": 2.37, "interface_dipole_eV": 0.25, "alignment": "straddling (type I), with the lower conduction edge in Ag₂GeS₃ and the higher valence edge in Ag₂GeS₃"}, "standard_errors": {}, "definitions": {"valence_offset_eV": "The film's valence edge less the substrate's.", "conduction_offset_eV": "The film's conduction edge less the substrate's.", "work_of_separation_J_per_m2": "The energy to part the interface into two relaxed slabs, with the film still strained.", "shortest_distance_across_A": "The shortest distance between an atom of the substrate and one of the film.", "interface_dipole_eV": "How far joining raises the film's levels against the substrate's, from where a common vacuum level puts them."}, "search": ["the learned potential PET-MAD, with D3's dispersion, relaxed 32 placings, and has a work of separation of 0.40 J/m² for this one", "ZrO₂ ends, before relaxing and in one cell of its face, in O, O₂ at 0.5 Å, Zr₂O at 1.0 Å, Zr₂O at 1.4 Å", "Ag₂GeS₃ ends, before relaxing and in one cell of its face, in Ag₂S₂, Ge₂S₂ at 1.8 Å"], "other_endings": [], "bonding": "shortest distance across 2.37 Å (Ag–O, the film's atom first); contacts within 1.17 times their covalent radii and 0.7 Å of both atoms' shortest: Ag–O 1.1 per nm² at 2.37 Å, S–Zr 1.1 per nm² at 2.97 Å", "structure": {"cell_A": [[6.774, 0.0, 0.0], [-0.273, 13.133, 0.0], [0.0, 0.0, 56.0]], "symbols": "O O O Zr O Zr Zr O Zr O O O O O O Zr O Zr Zr O Zr O O O O O O Zr O Zr Zr O Zr O O O O O O Zr O Zr Zr O Zr O O O O O O Zr O Zr Zr O Zr O O O O O O Zr O Zr Zr O Zr O O O O O O Zr O Zr Zr O Zr O O O O O O Zr O Zr Zr O Zr O O O O O O Zr O Zr Zr O Zr O O O O O O Zr O Zr Zr O Zr O O O O O O Zr O Zr Zr O Zr O O O O O O Zr O Zr Zr O Zr O O O S S Ag Ag Ge Ge S S Ag Ag S S S S Ag Ag Ge Ge S S Ag Ag S S S S Ag Ag Ge Ge S S Ag Ag S S S S Ag Ag Ge Ge S S Ag Ag S S S S Ag Ag Ge Ge S S Ag Ag S S S S Ag Ag Ge Ge S S Ag Ag S S S S Ag Ag Ge Ge S S Ag Ag S S S S Ag Ag Ge Ge S S Ag Ag S S", "substrate_atoms": 144, "positions_from_the_learned_potential_A": [[4.4, 2.14, 7.1], [1.41, 1.27, 7.55], [6.15, 4.51, 7.63], [6.16, 2.23, 7.99], [6.01, 0.11, 8.03], [4.51, 5.89, 8.26], [1.16, 5.18, 8.54], [3.12, 4.3, 8.25], [3.01, 2.24, 8.53], [3.23, 0.07, 9.06], [1.01, 3.2, 9.24], [4.98, 2.36, 9.59], [4.26, 6.18, 10.23], [1.47, 5.46, 10.63], [2.77, 2.03, 10.82], [6.24, 6.39, 11.16], [6.05, 4.34, 11.31], [1.25, 3.4, 11.4], [4.73, 2.78, 11.59], [6.7, 1.85, 11.72], [2.96, 6.4, 11.86], [3.22, 4.19, 12.18], [4.5, 0.75, 12.36], [4.93, 6.53, 12.74], [1.03, 3.82, 13.42], [4.98, 3.03, 13.8], [2.74, 6.17, 13.99], [2.99, 3.96, 14.32], [2.79, 1.92, 14.48], [4.75, 1.02, 14.59], [1.48, 0.35, 14.75], [-0.09, 6.01, 14.85], [6.49, 3.98, 15.01], [-0.03, 1.76, 15.34], [4.5, 4.9, 15.53], [1.68, 4.11, 15.91], [4.55, 1.4, 16.59], [1.73, 0.62, 16.97], [6.26, 3.75, 17.16], [6.51, 1.54, 17.49], [2.79, 6.07, 17.65], [4.75, 5.17, 17.75], [1.48, 4.5, 17.91], [3.44, 3.6, 18.02], [3.24, 1.56, 18.18], [-0.03, 5.91, 18.51], [1.25, 2.48, 18.7], [5.2, 1.7, 19.07], [4.55, 5.55, 19.76], [1.72, 4.77, 20.14], [3.0, 1.34, 20.32], [6.51, 5.69, 20.64], [6.3, 3.67, 20.82], [1.49, 2.75, 20.94], [4.98, 2.12, 21.09], [0.17, 1.19, 21.17], [3.23, 5.7, 21.34], [3.46, 3.48, 21.69], [4.77, 0.08, 21.87], [5.2, 5.93, 22.27], [1.26, 3.11, 22.96], [5.23, 2.33, 23.28], [2.98, 5.44, 23.45], [3.23, 3.26, 23.93], [3.15, 1.21, 24.3], [5.08, 0.33, 23.95], [4.97, 6.2, 24.23], [0.22, 5.36, 24.49], [0.06, 3.24, 24.62], [0.13, 0.97, 24.83], [4.79, 4.26, 24.92], [1.88, 3.31, 25.46], [0.88, 8.71, 7.1], [4.66, 7.84, 7.55], [2.62, 11.07, 7.63], [2.64, 8.8, 7.99], [2.48, 6.68, 8.03], [0.99, 12.46, 8.26], [4.41, 11.75, 8.54], [6.37, 10.86, 8.25], [6.26, 8.8, 8.53], [6.48, 6.64, 9.06], [4.26, 9.76, 9.24], [1.45, 8.93, 9.59], [0.74, 12.74, 10.23], [4.72, 12.02, 10.63], [6.02, 8.6, 10.82], [2.72, 12.96, 11.16], [2.53, 10.91, 11.31], [4.5, 9.97, 11.4], [1.21, 9.34, 11.59], [3.17, 8.42, 11.72], [6.21, 12.96, 11.86], [6.47, 10.76, 12.18], [0.97, 7.32, 12.36], [1.4, 13.1, 12.74], [4.28, 10.39, 13.42], [1.46, 9.6, 13.8], [5.99, 12.74, 13.99], [6.24, 10.52, 14.32], [6.04, 8.49, 14.48], [1.23, 7.58, 14.59], [4.73, 6.92, 14.75], [3.16, 12.58, 14.85], [2.96, 10.54, 15.01], [3.22, 8.33, 15.34], [0.97, 11.47, 15.53], [4.93, 10.68, 15.91], [1.03, 7.97, 16.59], [4.98, 7.18, 16.97], [2.74, 10.32, 17.16], [2.99, 8.1, 17.49], [6.04, 12.64, 17.65], [1.23, 11.73, 17.75], [4.73, 11.07, 17.91], [-0.09, 10.16, 18.02], [6.49, 8.13, 18.18], [3.22, 12.48, 18.51], [4.5, 9.05, 18.7], [1.68, 8.26, 19.07], [1.03, 12.12, 19.76], [4.96, 11.34, 20.14], [6.26, 7.89, 20.32], [2.98, 12.26, 20.65], [2.77, 10.24, 20.81], [4.74, 9.31, 20.88], [1.46, 8.67, 21.08], [3.41, 7.73, 21.14], [6.49, 12.27, 21.33], [-0.06, 10.05, 21.66], [1.23, 6.62, 21.9], [1.67, 12.52, 22.26], [4.51, 9.63, 22.86], [1.69, 8.85, 23.23], [6.25, 11.99, 23.42], [6.48, 9.83, 23.89], [6.37, 7.78, 24.29], [1.53, 6.87, 23.99], [1.46, 12.74, 24.27], [3.46, 11.93, 24.29], [3.28, 9.85, 24.42], [3.37, 7.62, 24.81], [1.3, 10.76, 24.9], [5.06, 10.09, 25.29], [6.16, 5.88, 48.87], [2.14, 9.12, 48.9], [-0.07, 8.21, 48.25], [1.4, 11.38, 48.29], [3.03, 8.62, 46.99], [5.24, 5.37, 46.98], [3.15, 6.27, 46.93], [5.08, 9.58, 46.9], [1.65, 11.62, 45.13], [6.44, 8.37, 45.11], [2.04, 9.16, 45.12], [6.21, 5.89, 45.1], [2.8, 5.88, 42.91], [5.4, 9.18, 42.91], [3.03, 8.37, 42.88], [5.03, 11.67, 42.88], [6.38, 8.62, 41.05], [1.83, 5.33, 41.05], [6.51, 6.26, 41.05], [1.68, 9.54, 41.05], [5.02, 11.66, 39.22], [3.03, 8.38, 39.22], [5.41, 9.17, 39.19], [2.8, 5.89, 39.19], [6.19, 5.88, 37.0], [2.02, 9.18, 37.0], [6.42, 8.37, 36.97], [1.64, 11.67, 36.97], [2.99, 8.62, 35.14], [5.22, 5.33, 35.14], [3.12, 6.26, 35.13], [5.07, 9.54, 35.14], [1.64, 11.66, 33.31], [6.42, 8.38, 33.3], [2.02, 9.17, 33.27], [6.19, 5.89, 33.27], [2.85, 5.88, 31.08], [5.47, 9.38, 31.19], [3.23, 8.31, 31.16], [5.0, 11.87, 30.91], [6.52, 8.63, 29.44], [1.8, 5.37, 29.23], [6.52, 6.26, 29.55], [1.79, 9.67, 29.41], [4.62, 11.14, 27.51], [3.38, 8.35, 28.02], [5.72, 8.94, 27.48], [2.64, 6.06, 27.34], [6.02, 12.44, 48.87], [2.28, 2.56, 48.9], [0.07, 1.64, 48.25], [1.53, 4.82, 48.29], [3.16, 2.05, 46.99], [5.1, 11.93, 46.98], [3.01, 12.84, 46.93], [5.21, 3.01, 46.9], [1.78, 5.05, 45.13], [6.58, 1.8, 45.11], [2.18, 2.59, 45.12], [6.07, 12.46, 45.1], [2.67, 12.45, 42.91], [5.54, 2.61, 42.91], [3.17, 1.8, 42.88], [5.17, 5.1, 42.88], [6.51, 2.05, 41.05], [1.69, 11.89, 41.05], [6.37, 12.82, 41.05], [1.82, 2.97, 41.05], [5.16, 5.1, 39.22], [3.17, 1.81, 39.22], [5.55, 2.6, 39.19], [2.67, 12.46, 39.19], [6.05, 12.45, 37.0], [2.15, 2.61, 37.0], [6.56, 1.8, 36.97], [1.78, 5.1, 36.97], [3.13, 2.05, 35.14], [5.08, 11.89, 35.14], [2.99, 12.82, 35.13], [5.2, 2.97, 35.14], [1.77, 5.1, 33.31], [6.56, 1.81, 33.3], [2.16, 2.6, 33.27], [6.05, 12.46, 33.27], [2.59, 12.59, 31.06], [5.59, 2.42, 30.99], [3.12, 1.96, 31.0], [5.08, 4.8, 31.19], [6.52, 2.04, 29.06], [1.68, 12.03, 29.16], [6.32, 12.83, 28.92], [1.81, 3.03, 29.15], [4.89, 5.15, 27.94], [3.03, 2.09, 27.11], [5.53, 2.81, 27.26], [2.69, 12.65, 27.31]], "relaxed_positions_A": [[4.4, 2.14, 7.1], [1.41, 1.27, 7.55], [6.15, 4.51, 7.63], [6.16, 2.23, 7.99], [6.01, 0.11, 8.03], [4.51, 5.89, 8.26], [1.16, 5.18, 8.54], [3.12, 4.3, 8.25], [3.01, 2.24, 8.53], [3.23, 0.07, 9.06], [1.01, 3.2, 9.24], [4.98, 2.36, 9.59], [4.26, 6.18, 10.23], [1.47, 5.46, 10.63], [2.77, 2.03, 10.82], [6.24, 6.39, 11.16], [6.05, 4.34, 11.31], [1.25, 3.4, 11.4], [4.73, 2.78, 11.59], [6.7, 1.85, 11.72], [2.96, 6.4, 11.86], [3.22, 4.19, 12.18], [4.5, 0.75, 12.36], [4.93, 6.53, 12.74], [1.03, 3.82, 13.42], [4.98, 3.03, 13.8], [2.74, 6.17, 13.99], [2.99, 3.96, 14.32], [2.79, 1.92, 14.48], [4.75, 1.02, 14.59], [1.48, 0.35, 14.75], [-0.09, 6.01, 14.85], [6.49, 3.98, 15.01], [-0.03, 1.76, 15.34], [4.5, 4.9, 15.53], [1.68, 4.11, 15.91], [4.55, 1.4, 16.59], [1.73, 0.62, 16.97], [6.26, 3.75, 17.16], [6.51, 1.54, 17.49], [2.79, 6.07, 17.65], [4.75, 5.17, 17.75], [1.48, 4.5, 17.91], [3.44, 3.6, 18.02], [3.24, 1.56, 18.18], [-0.03, 5.91, 18.51], [1.25, 2.48, 18.7], [5.2, 1.7, 19.07], [4.55, 5.55, 19.76], [1.72, 4.78, 20.14], [3.0, 1.34, 20.33], [6.51, 5.69, 20.65], [6.3, 3.67, 20.82], [1.49, 2.75, 20.95], [4.98, 2.12, 21.1], [0.17, 1.19, 21.18], [3.23, 5.7, 21.34], [3.45, 3.49, 21.69], [4.77, 0.08, 21.88], [5.21, 5.93, 22.27], [1.25, 3.12, 22.96], [5.22, 2.33, 23.28], [2.99, 5.45, 23.45], [3.22, 3.27, 23.94], [3.13, 1.21, 24.29], [5.07, 0.33, 23.96], [4.97, 6.21, 24.24], [0.22, 5.37, 24.5], [0.05, 3.24, 24.62], [0.12, 0.98, 24.83], [4.79, 4.27, 24.92], [1.88, 3.31, 25.46], [0.88, 8.71, 7.1], [4.66, 7.84, 7.55], [2.62, 11.07, 7.63], [2.64, 8.8, 7.99], [2.48, 6.68, 8.03], [0.99, 12.46, 8.26], [4.41, 11.75, 8.54], [6.37, 10.86, 8.25], [6.26, 8.8, 8.53], [6.48, 6.64, 9.06], [4.26, 9.76, 9.24], [1.45, 8.93, 9.59], [0.74, 12.74, 10.23], [4.72, 12.02, 10.63], [6.02, 8.6, 10.82], [2.72, 12.96, 11.16], [2.53, 10.91, 11.31], [4.5, 9.97, 11.4], [1.21, 9.34, 11.59], [3.17, 8.42, 11.72], [6.21, 12.96, 11.86], [6.47, 10.76, 12.18], [0.97, 7.32, 12.36], [1.4, 13.1, 12.74], [4.28, 10.39, 13.42], [1.46, 9.6, 13.8], [5.99, 12.74, 13.99], [6.24, 10.52, 14.32], [6.04, 8.49, 14.48], [1.23, 7.58, 14.59], [4.73, 6.92, 14.75], [3.16, 12.58, 14.85], [2.96, 10.54, 15.01], [3.22, 8.33, 15.34], [0.97, 11.47, 15.53], [4.93, 10.68, 15.91], [1.03, 7.97, 16.59], [4.98, 7.18, 16.97], [2.74, 10.32, 17.16], [2.99, 8.1, 17.49], [6.04, 12.64, 17.65], [1.23, 11.73, 17.75], [4.73, 11.07, 17.91], [-0.09, 10.16, 18.02], [6.49, 8.13, 18.18], [3.22, 12.48, 18.51], [4.5, 9.05, 18.7], [1.68, 8.26, 19.07], [1.03, 12.12, 19.76], [4.96, 11.35, 20.13], [6.26, 7.89, 20.32], [2.98, 12.26, 20.65], [2.77, 10.24, 20.8], [4.74, 9.31, 20.88], [1.46, 8.67, 21.09], [3.42, 7.73, 21.15], [6.49, 12.27, 21.33], [-0.06, 10.06, 21.65], [1.23, 6.61, 21.9], [1.68, 12.51, 22.26], [4.5, 9.65, 22.86], [1.68, 8.86, 23.22], [6.25, 12.0, 23.42], [6.47, 9.84, 23.88], [6.36, 7.78, 24.26], [1.53, 6.88, 24.0], [1.45, 12.74, 24.27], [3.46, 11.93, 24.3], [3.26, 9.85, 24.43], [3.36, 7.63, 24.82], [1.29, 10.75, 24.9], [5.06, 10.08, 25.28], [6.16, 5.91, 48.87], [2.14, 9.15, 48.9], [-0.06, 8.23, 48.25], [1.4, 11.41, 48.28], [3.03, 8.65, 46.99], [5.24, 5.4, 46.97], [3.15, 6.3, 46.93], [5.08, 9.61, 46.9], [1.65, 11.65, 45.13], [6.44, 8.4, 45.1], [2.04, 9.19, 45.11], [6.21, 5.92, 45.09], [2.81, 5.91, 42.91], [5.41, 9.2, 42.91], [3.04, 8.4, 42.88], [5.03, 11.7, 42.88], [6.38, 8.65, 41.05], [1.83, 5.35, 41.05], [6.51, 6.29, 41.04], [1.68, 9.57, 41.05], [5.03, 11.69, 39.22], [3.04, 8.41, 39.21], [5.41, 9.2, 39.18], [2.81, 5.92, 39.18], [6.19, 5.91, 37.0], [2.02, 9.2, 36.99], [6.42, 8.4, 36.96], [1.65, 11.7, 36.96], [2.99, 8.65, 35.14], [5.22, 5.35, 35.13], [3.13, 6.29, 35.13], [5.07, 9.57, 35.13], [1.64, 11.69, 33.3], [6.42, 8.41, 33.3], [2.03, 9.2, 33.27], [6.19, 5.92, 33.27], [2.88, 5.87, 31.08], [5.45, 9.38, 31.17], [3.2, 8.32, 31.17], [5.03, 11.87, 30.91], [6.53, 8.63, 29.44], [1.8, 5.38, 29.24], [6.52, 6.26, 29.55], [1.79, 9.66, 29.39], [4.61, 11.12, 27.5], [3.39, 8.34, 28.01], [5.75, 8.92, 27.47], [2.65, 6.05, 27.34], [6.02, 12.47, 48.87], [2.28, 2.58, 48.9], [0.07, 1.67, 48.25], [1.54, 4.84, 48.28], [3.16, 2.08, 46.99], [5.1, 11.96, 46.97], [3.02, 12.87, 46.93], [5.22, 3.04, 46.9], [1.79, 5.08, 45.13], [6.58, 1.83, 45.1], [2.18, 2.62, 45.11], [6.08, 12.49, 45.09], [2.67, 12.48, 42.91], [5.54, 2.64, 42.91], [3.17, 1.83, 42.88], [5.17, 5.13, 42.88], [6.52, 2.08, 41.05], [1.7, 11.92, 41.05], [6.38, 12.85, 41.04], [1.82, 3.0, 41.05], [5.16, 5.12, 39.22], [3.17, 1.84, 39.21], [5.55, 2.63, 39.18], [2.67, 12.48, 39.18], [6.06, 12.48, 37.0], [2.16, 2.64, 36.99], [6.56, 1.83, 36.96], [1.78, 5.13, 36.96], [3.13, 2.08, 35.14], [5.08, 11.92, 35.13], [2.99, 12.85, 35.13], [5.2, 3.0, 35.13], [1.78, 5.12, 33.3], [6.56, 1.84, 33.3], [2.16, 2.63, 33.27], [6.06, 12.48, 33.27], [2.61, 12.57, 31.05], [5.57, 2.41, 30.98], [3.09, 1.94, 31.01], [5.12, 4.8, 31.21], [6.53, 2.04, 29.06], [1.69, 12.03, 29.15], [6.33, 12.83, 28.92], [1.82, 3.03, 29.15], [4.89, 5.12, 27.97], [3.06, 2.08, 27.11], [5.54, 2.8, 27.26], [2.7, 12.64, 27.31]], "largest_force_eV_per_A": 0.076}, "run_times": ["structure search with the learned potential PET-MAD and D3 (240 atoms): 871 s on 16 vCPUs (AMD EPYC).", "r²SCAN+rVV10 potentials and edges of a bulk crystal in our DFT code, 2 runs (12 atoms): 6 to 7 s each on 16 vCPUs (AMD EPYC).", "HSE06 band edges of a bulk crystal in our DFT code, 2 runs (12 atoms): 7 to 14 s each on 16 vCPUs (AMD EPYC).", "r²SCAN+rVV10 relaxation of a slab in our DFT code, 3 runs (96 to 240 atoms): 123 to 887 s each on 16 vCPUs (AMD EPYC, Intel Xeon).", "r²SCAN+rVV10 single point of a slab in our DFT code, 3 runs (96 to 240 atoms): 65 to 416 s each on 16 vCPUs (AMD EPYC, Intel Xeon)."]}